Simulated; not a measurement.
{"property": "nucleation of a metal on a surface: a small cluster, flat against heaped", "metal": "Zn", "atoms": 6, "substrate": "bare β-Si₃N₄(0001)", "series": ["Zn clusters on bare β-Si₃N₄(0001), by the number of atoms", "Clusters of 6 atoms on bare β-Si₃N₄(0001), by the metal", "Clusters of 6 Zn atoms, by the substrate"], "slab": "The slab was cut from the bulk crystal, with five atomic planes. Its lowest layers are held at the bulk's places, and their cut bonds are capped with H. Its top was annealed with the learned potential PET-MAD-S 1.6, and r²SCAN+rVV10 then chose among several forms. Its cell has 123 atoms. This is the cleaved face, whose threefold Si and twofold N atoms have states in the gap. The crystal's own narrow channels run straight through the slab, to its held back. So a structure in which the slab's atoms have moved far can count some of that gain as binding.", "method": "Plane-wave PAW DFT, with a dipole correction, a 2×2 k-mesh and 0.03 eV of Gaussian smearing, from which the energies are extrapolated to none. r²SCAN+rVV10 (cutoff 510 eV) chose the structures. PBEsol (510 eV) and rev-vdW-DF2 (510 eV) relaxed those again wherever they give a value, with no wider search. All are on r²SCAN+rVV10's lattice. HSE06+D3(BJ) (510 eV) gives single points on r²SCAN+rVV10's structures. In the DFT code each final energy had a search for lower electronic states with collinear spins, which doesn't try every magnetic order. There is no spin–orbit, zero-point or thermal term, and no vibrations were calculated. The free atom is in each method's lowest state, which needn't be the real atom's.", "search": "The learned potentials PET-MAD-S v1.6.0 and PET-OMat-S v1.0.0 (with D3) and a third one relaxed 598 random, grown and altered starts, some of them as deep as the lone adatom, and any that split or came within 4.3 Å of its periodic image was dropped. r²SCAN+rVV10 at 450 eV on a 1×1 k-mesh shifted off Γ began to relax 32 of their low structures, and went on with 6, of which 2 had the full settings. A potential also chose some of the relaxations' steps, but every structure here ends on DFT's own forces (at most 0.06 eV/Å, or 0.08 in the other relaxed methods). PBEsol's values for the lone adatom are from another structure, which another search had chosen, and which is 0.11 eV lower in that method. rev-vdW-DF2's values for the lone adatom are from another structure, which another search had chosen, and which is 0.36 eV lower in that method. The lone adatom was relaxed from a structure that another search had found.", "definitions": "A cluster is heaped if an atom sits on top of others, or stands over 1.2 Å above one and clearly further from the slab, so an upright one counts. Any other is called flat, and can be tilted, puckered or even three-dimensional. Either may be a saddle. One under which a bond of the slab has parted counts apart, as reacted. Reactions, alloying and defects weren't searched for. But for their difference, the energies are of the lower of flat and heaped, and a positive binding is a gain.", "known_errors": "This method missed our own marks against measurements. In r²SCAN+rVV10, dimers' binding on metals had a median error of 47% (0.09 eV; always guessing the measured median gives 34%), too strong in 6 of 14, with the right sign in 10 of 11 changes over 0.1 eV. Lone atoms' binding, nearly all on metals, had a median error of 26% (0.53 eV; always guessing the measured median gives 15%), too strong in 21 of 26, with the right sign in 48 of 62 changes over 0.1 eV. Whether the flat cluster of six is the lower gave the observed wetting in 50 of 59 pairs, and wrongly said 'wets' in 9 and 'does not wet' in 0, while guessing that metals alone are wetted gets 50. No nitride, silica or passivated face was among these. A search of twice the effort from another seed, on 25 random pairs of this sort, ended over 0.1 eV lower for 8 of 129 structures and as much higher for 1 (by at most 1.2 eV, or 11% of that one's binding against free atoms). It found 6 forms that the first hadn't, and missed 3. With a denser mesh (and a metal one layer thicker) or a wider sheet, the binding per atom of 12 clusters of four against free atoms moved by at most 0.09 eV (2%). Heaped less flat moved by at most 0.11 eV (10% of its mean size), but for one case whose new search missed the lowest heap, by 2.0 eV.", "doubts": ["Some of these results are doubtful; see the notes after them."], "note": "Its flat form's atoms differ in height by 0.8 Å, so that form isn't a level layer.", "energies_eV": {"heaped less flat, for the whole cluster (positive if flat is lower)": {"r²SCAN+rVV10": 0.95, "rev-vdW-DF2": 0.63, "HSE06+D3(BJ)": 0.96}, "binding per atom, against lone adatoms": {"r²SCAN+rVV10": 0.14, "PBEsol": 0.23, "rev-vdW-DF2": 0.11, "HSE06+D3(BJ)": 0.18}, "binding of the last atom, against a lone adatom": {"r²SCAN+rVV10": -0.02, "PBEsol": 0.15, "rev-vdW-DF2": -0.07}, "energy per atom over the bulk metal": {"r²SCAN+rVV10": -0.34, "PBEsol": -0.32, "rev-vdW-DF2": -0.41}, "binding per atom, against free atoms": {"r²SCAN+rVV10": 2.03, "PBEsol": 1.9, "rev-vdW-DF2": 1.51, "HSE06+D3(BJ)": 1.93}, "binding against two clusters, of 4 and 2 atoms": {"r²SCAN+rVV10": 0.29, "PBEsol": 0.55, "rev-vdW-DF2": 0.54, "HSE06+D3(BJ)": 0.32}, "binding against two clusters, of 3 and 3 atoms": {"r²SCAN+rVV10": -1.82, "PBEsol": -1.72, "rev-vdW-DF2": -1.57}}, "agreement_on_the_sign": {"heaped less flat, for the whole cluster (positive if flat is lower)": "all 3 methods agree", "binding per atom, against lone adatoms": "all 4 methods agree"}, "changes_of_form": ["In PBEsol the heaped cluster became flat."], "structures_in_r²SCAN+rVV10": {"surface_cell_ang": [[13.16, 0.0], [-6.58, 11.4]], "flat": {"shape": "planar", "raised_atoms": 0, "distances_between_neighbours_ang": [2.47, 2.52, 2.58, 2.76, 2.89, 3.22], "each_atom's_nearest_in_the_slab_ang": ["N 1.94", "N 2.00", "N 2.07, Si 2.38", "N 2.10, N 2.11", "N 1.93", "N 1.95"], "heights_over_the_clean_slab's_highest_atom_but_H_ang": [1.02, 1.08, 1.02, 0.3, 1.04, 1.12], "largest_move_of_a_slab_atom_but_H_ang": 0.55, "bader_charge_e": 2.72, "atoms'_Hirshfeld_moments_muB": [0.0, 0.0, 0.0, 0.0, 0.0, 0.0], "moment_of_the_cell_muB": 0.0, "highest_filled_and_lowest_empty_level_on_the_mesh_from_the_vacuum_eV": [-4.63, -3.96], "binding_within_the_cluster_lifted_off_and_frozen_eV": 0.95, "binding_of_that_frozen_cluster_to_the_slab_eV": 11.2, "distance_to_its_periodic_image_ang": 6.3, "atoms_from_its_middle_ang": ["Zn 1.16 3.10 0.09", "Zn 0.63 -2.17 0.15", "Zn -1.71 -1.38 0.09", "Zn -4.78 -2.03 -0.63", "Zn 3.48 2.12 0.11", "Zn 1.20 0.35 0.19"], "nearest_slab_atoms_ang": ["N 4.28 0.92 -1.18", "N 1.76 4.42 -1.21", "N -0.03 0.56 -1.30", "N 1.71 -3.27 -1.13", "N -2.06 -2.91 -1.26", "N -4.74 0.00 -1.17", "N -6.52 -3.06 -1.22", "Si -3.02 0.21 -1.09", "Si 3.12 -0.30 -1.14", "Si -0.66 2.11 -1.19", "Si -3.37 -3.98 -1.06", "Si 3.42 4.24 -1.17", "Si -7.47 -1.77 -1.51", "Si -1.81 -2.05 -2.67", "N -0.09 -1.84 -2.66", "N -4.31 -4.16 -2.60", "Si 4.77 1.77 -2.58", "Si 0.83 -3.28 -2.63", "Si 0.52 -0.24 -2.68", "N -2.49 -0.45 -2.67", "N 4.01 3.36 -2.60", "Si 0.81 4.43 -2.61", "Si -6.03 -4.00 -2.58", "N -0.23 3.02 -2.63", "N 2.25 -0.42 -2.64", "N -6.91 -0.74 -2.70", "Si 3.32 -3.25 -1.39", "Si -5.67 0.50 -2.54"]}, "heaped": {"shape": "three-dimensional", "raised_atoms": 1, "distances_between_neighbours_ang": [2.39, 2.47, 2.56, 2.57, 2.62, 3.17], "each_atom's_nearest_in_the_slab_ang": ["N 3.20", "N 1.90", "N 1.97", "N 1.99", "N 1.94", "N 2.17, Si 2.41"], "heights_over_the_clean_slab's_highest_atom_but_H_ang": [2.25, 1.07, 1.2, 1.08, 0.91, 1.09], "largest_move_of_a_slab_atom_but_H_ang": 0.41, "bader_charge_e": 2.14, "atoms'_Hirshfeld_moments_muB": [0.0, 0.0, 0.0, 0.0, 0.0, 0.0], "moment_of_the_cell_muB": 0.0, "highest_filled_and_lowest_empty_level_on_the_mesh_from_the_vacuum_eV": [-4.55, -3.47], "binding_within_the_cluster_lifted_off_and_frozen_eV": 1.11, "binding_of_that_frozen_cluster_to_the_slab_eV": 10.09, "distance_to_its_periodic_image_ang": 7.6, "atoms_from_its_middle_ang": ["Zn 0.91 -1.13 0.98", "Zn -0.16 -3.21 -0.20", "Zn -0.89 0.18 -0.07", "Zn -2.55 1.90 -0.19", "Zn 3.09 -1.05 -0.36", "Zn -0.41 3.31 -0.18"], "nearest_slab_atoms_ang": ["N -1.51 -2.90 -1.50", "N 2.83 -2.57 -1.54", "N 0.32 0.78 -1.51", "N -3.96 1.34 -1.48", "N -1.50 4.64 -1.51", "Si 1.70 -3.82 -1.44", "Si -2.11 -1.31 -1.43", "Si 2.00 0.71 -1.52", "Si 1.62 3.76 -1.42", "Si 3.21 -1.74 -2.99", "N -1.71 2.26 -2.85", "N 2.50 -0.14 -2.99", "Si -0.98 3.85 -2.96", "Si -3.43 2.11 -2.94", "Si -1.03 -3.75 -2.91", "Si -0.65 0.85 -2.93", "N 0.73 -3.91 -2.93", "N 5.07 0.85 -1.49", "N 0.71 3.62 -2.98", "N -1.75 -0.50 -2.96", "N 4.92 -1.53 -2.96", "Si -4.72 -0.09 -1.73"]}}, "states_in_HSE06+D3(BJ)": {"flat": {"moment_of_the_cell_muB": 0.0, "highest_filled_and_lowest_empty_level_on_the_mesh_from_the_vacuum_eV": [-4.83, -3.71]}, "heaped": {"moment_of_the_cell_muB": 0.0, "highest_filled_and_lowest_empty_level_on_the_mesh_from_the_vacuum_eV": [-4.68, -3.13]}, "clean slab": {"band_edges_from_the_vacuum_on_a_3x3_mesh_through_Gamma_eV": [-6.75, -3.02]}, "D3's_part_of_heaped_less_flat_which_can_jump_with_coordination_eV": 0.14}, "lone_adatom": {"binding_against_the_free_atom_eV": {"r²SCAN+rVV10": 1.89, "PBEsol": 1.67, "rev-vdW-DF2": 1.4, "HSE06+D3(BJ)": 1.74}, "in_r²SCAN+rVV10": {"each_atom's_nearest_in_the_slab_ang": ["N 2.01, N 2.02, N 2.08"], "heights_over_the_clean_slab's_highest_atom_but_H_ang": [-0.15], "largest_move_of_a_slab_atom_but_H_ang": 0.4, "bader_charge_e": 1.1, "atoms'_Hirshfeld_moments_muB": [-0.1], "moment_of_the_cell_muB": -2.0, "highest_filled_and_lowest_empty_level_on_the_mesh_from_the_vacuum_eV": [-5.23, -3.56]}}, "free_atom's_unpaired_electrons": {"r²SCAN+rVV10": 0.0, "PBEsol": 0.0, "rev-vdW-DF2": 0.0, "HSE06+D3(BJ)": 0.0}, "bulk_metal_cohesive_energy_eV": {"r²SCAN+rVV10": 1.69, "PBEsol": 1.58, "rev-vdW-DF2": 1.1}, "clean_slab_in_r²SCAN+rVV10": {"band_edges_from_the_vacuum_on_a_3x3_mesh_through_Gamma_eV": [-6.19, -3.34]}, "other_runs": "Those of the lone adatom, the clean slab and the other references are in this pair's record of two atoms, and each smaller cluster's in its own.", "notes_on_the_results": {"doubts": ["The lone adatom is only metastable. A separate search found one that stretches or opens a bond of the surface, and is more strongly bound by 0.45 eV in PBEsol (21% of its binding)."]}, "run_times": ["relaxations with a learned potential, and not DFT, 5 runs (129 atoms): 2 to 46 s each on one shared H100.", "search for a cluster's structures on the learned potential PET-MAD-S v1.6.0 (129 atoms): 1,431 s on 8 vCPUs (AMD EPYC).", "search for a cluster's structures on the learned potential PET-OMat-S v1.0.0 (129 atoms): 737 s on 8 vCPUs (AMD EPYC).", "r²SCAN+rVV10 points of a first look at a cluster, in the DFT code, 11 runs (129 atoms): 11 to 17 s each on one H100.", "r²SCAN+rVV10 points of a first look at a cluster (first steps chosen on PET-OMat-S v1.0.0, corrected to them), in the DFT code, 11 runs (129 atoms): 19 to 47 s each on one H100.", "r²SCAN+rVV10 points of a first look at a cluster (first steps chosen on PET-MAD-S v1.6.0, corrected to them), in the DFT code, 10 runs (129 atoms): 21 to 65 s each on one H100.", "r²SCAN+rVV10 points that relax a cluster (first steps chosen on PET-OMat-S v1.0.0, corrected to them), in the DFT code, 4 runs (129 atoms): 15 to 33 s each on one H100.", "r²SCAN+rVV10 points that relax a cluster, in the DFT code, 2 runs (129 atoms): 13 to 15 s each on one H100.", "r²SCAN+rVV10 points that relax a cluster, with the search for lower states (first steps chosen on PET-OMat-S v1.0.0, corrected to them), in the DFT code, 2 runs (129 atoms): 39 to 46 s each on one H100.", "search for a cluster's structures at the lone adatom's depth, on the learned potential PET-MAD-S v1.6.0 (129 atoms): 512 s on 16 vCPUs (AMD EPYC).", "search for a cluster's structures at the lone adatom's depth, on the learned potential PET-OMat-S v1.0.0 (129 atoms): 189 s on 16 vCPUs (AMD EPYC).", "PBEsol points that relax a cluster, with the search for lower states (first steps chosen on PET-OMat-S v1.0.0, corrected to them), in the DFT code, 2 runs (129 atoms): 29 to 45 s each on one H100.", "rev-vdW-DF2 points that relax a cluster, with the search for lower states (first steps chosen on PET-OMat-S v1.0.0, corrected to them), in the DFT code, 2 runs (129 atoms): 28 to 45 s each on one H100.", "HSE06+D3(BJ) single point of a cluster on its slab, with the search for lower states, in the DFT code, 2 runs (129 atoms): 43 to 45 s each on one H100.", "r²SCAN+rVV10 single points of a cluster lifted off its slab, with the search for lower states, in the DFT code, 2 runs (6 atoms): 11 to 15 s each on one H100."]}